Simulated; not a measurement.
{"formula": "FrGdZnTe3", "space_group": "Cmcm", "property": "effective masses", "method": {"name": "r²SCAN+rVV10 without spin–orbit coupling or phonons, as the bare bands' conductivity masses, averaged over each edge's carriers at 300 K", "program": "The DFT code and BoltzTraP2 26.3.1", "known_error": "We have no test on magnets, whose masses depend strongly on the functional."}, "notes": ["A carrier's mass is the harmonic mean over directions.", "The distance to the next band is the least at one k-point, among the states within 0.1 eV of the edge.", "Spin–orbit coupling on its heavy atoms can change the masses markedly.", "The moments are held in their order, which a real crystal may have lost at 300 K. Another order, even of nearly the same energy, can halve or double a heavy mass.", "The remaining notes are on the crystal's structure and ground state.", "Nearly all the compounds of Fr from which the hull is built are copies of like elements' compounds, so a missing competing phase is likelier than usual.", "The gap in r²SCAN+rVV10 is typically 20 to 30% too narrow, by our tests.", "With spin–orbit coupling a gap in r²SCAN+rVV10 is usually too narrow, so it needn't be nearer the real one than the gap without.", "r²SCAN+rVV10 can choose the wrong magnetic order, or give one to a crystal that really has none."], "caution": "The crystal's structure or ground state is in some doubt; see the notes after the results.", "values": {"electron_mass_mₑ": 1.6, "electron_masses_by_direction_mₑ": {"along a": 0.81, "along c": 1.9, "along b": 8.2}, "electron_density_of_states_mass_mₑ": 1.4, "effective_density_of_conduction_states_at_300_K_per_cm3": 4.1e+19, "distance_to_the_next_conduction_band_of_its_spin_eV": 0.03, "hole_mass_mₑ": 0.52, "hole_masses_by_direction_mₑ": {"along a": 0.21, "along c": 1.7, "along b": 3.1}, "hole_density_of_states_mass_mₑ": 0.9, "effective_density_of_valence_states_at_300_K_per_cm3": 2.1e+19, "distance_to_the_next_valence_band_of_its_spin_eV": 0.09}, "structure": {"cell": {"a": 4.414, "b": 17.065, "c": 11.725}, "sites": [["Fr", "4c", 0, 0.2572, 0.25], ["Gd", "4a", 0, 0, 0], ["Zn", "4c", 0, 0.5403, 0.25], ["Te", "4c", 0, 0.944, 0.25], ["Te", "8f", 0, 0.3785, 0.5586]], "relaxed_in": "r²SCAN+rVV10", "starting_structure": "a guess, made by putting other elements into another crystal's structure, with its cell estimated from like compounds, by learned potentials and a fit to DFT's volumes"}, "ground_state": {"method": "r²SCAN+rVV10", "program": "dft", "energy_above_hull_meV_per_atom": 0, "magnetic_order": "antiferromagnetic"}, "notes_on_the_results": {"notes": ["The magnetic cell is twice as large as the crystal's primitive cell. That folds the bands, so the next band can be the same one, brought from another wavevector.", "The remaining notes are on the crystal's structure and ground state.", "The ground state's band edges weren't searched for again with spin–orbit coupling, so its gap with that may be too wide."]}, "run_times": {"this_property": ["r²SCAN+rVV10 single point with band energies, 6 runs (24 atoms, 72 k-points, spin-polarised): from 5.2 min (bands at 24 k-points) to 21 min (bands at 320 k-points) on 16 vCPUs (Intel Xeon), summing to 81 min.", "BoltzTraP2, band interpolation and Boltzmann transport (24 atoms, 42 bands, 671 irreducible k-points): 21 s on 4 vCPUs (Intel Xeon).", "Together these used 22 vCPU-hours."]}}